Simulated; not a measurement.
{"subject": "Diffusion of Pd along the coincidence interface of Rh(111) with Al-terminated α-Al2O3(0001)", "series": ["Solutes and the host's own atoms diffusing along the coincidence interface of Rh(111) with Al-terminated α-Al2O3(0001), in which the moving element changes", "Diffusion of Pd along interfaces of Rh (fcc), in which the liner or cap changes"], "method": "Plane-wave PAW r²SCAN, at a cutoff of 540 eV, with no spin–orbit coupling, zero-point energy, tunnelling or entropy. The periodic cell has 164 sites and one defect, 9.3 Å from its images. Its size is fixed, as are the atoms at its second interface, 15.2 Å away through the Rh and 9.7 Å on the other side. The perfect crystal's cell has 108 sites, and meshes that are about as dense. A learned potential proposed the defect's forms and the hops between them, some of several atoms at once, from 4.5 Å into the Rh, where heights are negative, to 1.0 Å beyond the interface. The guest wasn't tried on the sites of the Al2O3 or inside that, where it may lie lower. An optimiser of ours then relaxed on r²SCAN's forces the forms that might be lowest, and the forms and saddles of the lowest routes, aiming at 0.03 eV/Å, on 6 k-points and with a Gaussian smearing of 0.25 eV. Those runs had no spin. Hops in which atoms pass from site to site in a ring round the cell were left out. Each relaxed hop was traced from end to end, in steps that move no atom by more than about 1 Å, so a short one may have no points but its ends and its top. No frequencies were calculated. Each energy is a single point on 33 k-points, with a search for lower electronic states, extrapolated from a smearing of 0.15 eV. There the program solves a few k-points and interpolates to the rest, and the search's trials take a coarser mesh. The other methods are such single points on r²SCAN's deciding structures, on 33 k-points, scaled to their own volume of Rh: PBEsol (510 eV, lengths × 0.9943) and RPBE (510 eV, lengths × 1.0142). Lengths, charges and moments are r²SCAN's. A route is a chain of hops that carries Pd on without end, at least partly along the named direction, and its migration barrier is its highest point over that defect's lowest form. A guest and its vacancy or extra atom travel together, within about half the cell's width, so routes on which they part are left out. Each activation energy counts from the lowest state in its own cell, so where the interface binds the mover it can have a higher one than the crystal and still carry more. An activation energy adds the cost of forming that defect from the lowest state of Pd in the same cell, with the host's atoms taken from or given to the perfect crystal.", "known_errors": "In random cases without a gap, a second search, twice as hard and on another potential, changed the easiest direction's value by 0.03 eV on average (2% of the mean value), and by over 0.1 eV in 4 of 32, and the other direction's by 0.02 eV on average (1% of the mean value), and by over 0.1 eV in 3 of 32. In tests, mostly of metals' grain boundaries, a new search in a cell of about twice the area changed the easiest direction's value by 0.15 eV on average (8% of the mean value), and by over 0.1 eV in 7 of 12, and the other direction's by 0.13 eV on average (6% of the mean value), and by over 0.1 eV in 3 of 11. One ordered boundary or interface at 0 K isn't a real one, which is more disordered and has many routes.", "lab_check": "This sort missed its lab check, of activation energies along wires' interfaces. Differences between liners or caps were off by 0.39 eV, or 128% of their measured size. Real liners and caps are often amorphous, and ours are crystals.", "clean_interface": {"method": "r²SCAN", "surface_cells_of_wire_and_partner": [3, 1], "angle_between_their_shortest_lattice_vectors_deg": 30.0, "wire_strain_percent": 0, "partner_principal_strains_percent": [-2.2, -2.2], "wire_thickness_A": 15.2, "partner_thickness_A": 9.7, "wire_atoms_in_a_full_layer": 12, "wire_atoms_added_at_the_interface": 0, "wires_outer_layers": [{"atoms": 12, "spacing_from_the_partners_first_layer_A": 1.94}], "pairs_across_the_interface": {"Rh-Al": {"shortest_A": 2.54, "within_3.16_A": {"pairs_per_nm2": 16.0, "mean_A": 2.54}}, "Rh-O": {"shortest_A": 2.33, "within_2.5_A": {"pairs_per_nm2": 16.0, "mean_A": 2.33}}}, "work_of_separation_J_m2": 1.43, "work_of_parting_one_layer_within_the_wire_J_m2": 4.7, "found_by": "learned potentials' searches over translations and the number of the wire's atoms, with the lowest forms relaxed in r²SCAN. The orientation and termination were chosen, and the interface was kept sharp.", "works_between_the_materials": "They're of this form in a slab with the oxide's far face bare, since a second interface raises them."}, "in_the_perfect_crystal": [{"defect": "Pd on a site", "searched": {"PET-MAD": {"starts": 5, "forms": 1}, "r²SCAN": {"forms": 1}}, "forms": [{"form": "A", "Pd": {"neighbours_A": {"Rh": [2.71, 2.71, 2.71, 2.71, 2.71, 2.71, 2.71, 2.71, 2.71, 2.71, 2.71, 2.71]}, "next_atom_beyond_those_A": 3.79, "Voronoi_volume_A3": 14.0, "from_the_nearest_Rh_site_A": 0.0, "Bader_charge_e": -0.09}, "over_the_lowest_form_eV": {"r²SCAN": 0.0}}], "lowest_form_over_the_lowest_state_of_Pd_here_eV": {"r²SCAN": 0.0, "PBEsol": 0.0, "RPBE": 0.0}}, {"defect": "Pd in place of Rh, with one Rh vacancy", "searched": {"PET-MAD": {"starts": 20, "forms": 5, "paths": 15}, "r²SCAN": {"forms": 4, "paths": 2, "further_tops_looked_at": 4}}, "forms": [{"form": "A", "Pd": {"neighbours_A": {"Rh": [2.66, 2.66, 2.66, 2.66, 2.7, 2.7, 2.73, 2.73, 2.73, 2.73, 2.78]}, "next_atom_beyond_those_A": 3.71, "Voronoi_volume_A3": 15.1, "from_the_nearest_Rh_site_A": 0.08, "Bader_charge_e": -0.08}, "emptiest_Rh_site_before_it_was_emptied": {"neighbours_A": {"Rh": [2.69, 2.69, 2.69, 2.69, 2.69, 2.69, 2.69, 2.69, 2.69, 2.69, 2.69, 2.69]}, "next_atom_beyond_those_A": 3.8, "Voronoi_volume_A3": 13.7}, "nearest_atom_to_that_site_now_A": 2.61, "Pd_to_that_A": 2.61, "over_the_lowest_form_eV": {"r²SCAN": 0.0}}, {"form": "B", "Pd": {"neighbours_A": {"Rh": [2.7, 2.7, 2.7, 2.7, 2.7, 2.71, 2.71, 2.71, 2.72, 2.72, 2.72, 2.72]}, "next_atom_beyond_those_A": 3.79, "Voronoi_volume_A3": 14.1, "from_the_nearest_Rh_site_A": 0.01, "Bader_charge_e": -0.09}, "emptiest_Rh_site_before_it_was_emptied": {"neighbours_A": {"Rh": [2.69, 2.69, 2.69, 2.69, 2.69, 2.69, 2.69, 2.69, 2.69, 2.69, 2.69, 2.69]}, "next_atom_beyond_those_A": 3.8, "Voronoi_volume_A3": 13.7}, "nearest_atom_to_that_site_now_A": 2.63, "Pd_to_that_A": 4.65, "over_the_lowest_form_eV": {"r²SCAN": 0.06}}, {"form": "C", "Pd": {"neighbours_A": {"Rh": [2.7, 2.7, 2.71, 2.71, 2.71, 2.71, 2.71, 2.71, 2.71, 2.71, 2.72, 2.72]}, "next_atom_beyond_those_A": 3.79, "Voronoi_volume_A3": 14.1, "from_the_nearest_Rh_site_A": 0.0, "Bader_charge_e": -0.09}, "emptiest_Rh_site_before_it_was_emptied": {"neighbours_A": {"Rh": [2.69, 2.69, 2.69, 2.69, 2.69, 2.69, 2.69, 2.69, 2.69, 2.69, 2.69, 2.69]}, "next_atom_beyond_those_A": 3.8, "Voronoi_volume_A3": 13.7}, "nearest_atom_to_that_site_now_A": 2.64, "Pd_to_that_A": 6.01, "over_the_lowest_form_eV": {"r²SCAN": 0.1}}], "lowest_form_over_the_lowest_state_of_Pd_here_eV": {"r²SCAN": 1.71, "PBEsol": 1.94, "RPBE": 1.6}, "main_hops": [{"hop": 1, "between_forms": ["A", "A"], "atoms_that_move_A": [["Pd", 2.53]], "Pd_at_the_top": {"neighbours_A": {"Rh": [2.49, 2.49, 2.49, 2.49, 2.92, 2.93, 2.93, 2.93]}, "next_atom_beyond_those_A": 3.52, "Voronoi_volume_A3": 17.5, "Bader_charge_e": -0.01}, "top_over_its_two_ends_eV": {"r²SCAN": [1.47, 1.47]}, "top_over_the_lowest_form_eV": {"r²SCAN": 1.47}}, {"hop": 2, "between_forms": ["A", "B"], "atoms_that_move_A": [["Rh", 2.59]], "Rh_at_the_top": {"neighbours_A": {"Rh": [2.46, 2.46, 2.46, 2.47, 2.89, 2.9, 2.91, 2.92]}, "next_atom_beyond_those_A": 3.49, "Voronoi_volume_A3": 17.2, "Bader_charge_e": 0.08}, "top_over_its_two_ends_eV": {"r²SCAN": [1.86, 1.8]}, "top_over_the_lowest_form_eV": {"r²SCAN": 1.86}}], "lowest_route_in_any_direction": {"hops_in_a_repeat": 7, "repeat_A": 2.69, "highest_hop": 2, "migration_barrier_eV": {"r²SCAN": 1.86, "PBEsol": 2.0, "RPBE": 1.72}}}, {"defect": "Pd as an interstitial, or on a site beside an interstitial Rh atom", "not_calculated": "The learned potential put this defect's forms, and any routes that it found, over 1 eV above another's."}], "at_the_interface": [{"defect": "Pd on a site", "searched": {"PET-MAD": {"starts": 20, "forms": 4}, "r²SCAN": {"forms": 3}}, "forms": [{"form": "A", "Pd": {"height_A": -0.97, "neighbours_A": {"O": [2.43], "Al": [2.51], "Rh": [2.64, 2.64, 2.66, 2.66, 2.7, 2.71, 2.71, 2.81, 2.81]}, "next_atom_beyond_those_A": 3.47, "Voronoi_volume_A3": 14.0, "from_the_nearest_Rh_site_A": 0.04, "moment_muB": 0.01}, "over_the_lowest_form_eV": {"r²SCAN": 0.0}}], "lowest_form_over_the_lowest_state_of_Pd_here_eV": {"r²SCAN": 0.0, "PBEsol": 0.0, "RPBE": 0.0}}, {"defect": "Pd in place of Rh, with one Rh vacancy", "searched": {"PET-MAD": {"starts": 82, "forms": 50, "paths": 122}, "r²SCAN": {"forms": 9, "paths": 10, "further_tops_looked_at": 2}}, "forms": [{"form": "A", "Pd": {"height_A": -0.94, "neighbours_A": {"O": [2.36], "Al": [2.55], "Rh": [2.6, 2.61, 2.65, 2.67, 2.7, 2.77, 2.86, 2.92]}, "next_atom_beyond_those_A": 3.4, "Voronoi_volume_A3": 15.3, "from_the_nearest_Rh_site_A": 0.08, "Bader_charge_e": -0.11, "moment_muB": 0.0}, "emptiest_Rh_site_before_it_was_emptied": {"height_A": -0.97, "neighbours_A": {"O": [2.33], "Al": [2.54], "Rh": [2.61, 2.61, 2.62, 2.62, 2.66, 2.67, 2.71, 2.84, 2.84]}, "next_atom_beyond_those_A": 3.47, "Voronoi_volume_A3": 13.5}, "nearest_atom_to_that_site_now_A": 2.37, "Pd_to_that_A": 2.55, "over_the_lowest_form_eV": {"r²SCAN": 0.0}}, {"form": "B", "Pd": {"height_A": -0.96, "neighbours_A": {"O": [2.39], "Al": [2.52], "Rh": [2.61, 2.64, 2.69, 2.71, 2.71, 2.73, 2.76, 2.85]}, "next_atom_beyond_those_A": 3.45, "Voronoi_volume_A3": 15.2, "from_the_nearest_Rh_site_A": 0.11, "Bader_charge_e": -0.13, "moment_muB": 0.01}, "emptiest_Rh_site_before_it_was_emptied": {"height_A": -0.97, "neighbours_A": {"O": [2.33], "Al": [2.54], "Rh": [2.61, 2.61, 2.62, 2.62, 2.66, 2.67, 2.71, 2.84, 2.84]}, "next_atom_beyond_those_A": 3.47, "Voronoi_volume_A3": 13.5}, "nearest_atom_to_that_site_now_A": 2.37, "Pd_to_that_A": 2.52, "over_the_lowest_form_eV": {"r²SCAN": 0.02}}, {"form": "C", "Pd": {"height_A": -0.95, "neighbours_A": {"O": [2.37], "Al": [2.52], "Rh": [2.6, 2.65, 2.7, 2.71, 2.72, 2.73, 2.75, 2.85]}, "next_atom_beyond_those_A": 3.4, "Voronoi_volume_A3": 15.2, "from_the_nearest_Rh_site_A": 0.12, "Bader_charge_e": -0.12, "moment_muB": 0.01}, "emptiest_Rh_site_before_it_was_emptied": {"height_A": -0.97, "neighbours_A": {"O": [2.33], "Al": [2.54], "Rh": [2.61, 2.61, 2.62, 2.62, 2.66, 2.67, 2.71, 2.84, 2.84]}, "next_atom_beyond_those_A": 3.47, "Voronoi_volume_A3": 13.5}, "nearest_atom_to_that_site_now_A": 2.37, "Pd_to_that_A": 2.5, "over_the_lowest_form_eV": {"r²SCAN": 0.03}}, {"form": "D", "Pd": {"height_A": -0.96, "neighbours_A": {"O": [2.4], "Al": [2.49], "Rh": [2.64, 2.65, 2.68, 2.69, 2.69, 2.7, 2.7, 2.82, 2.85]}, "next_atom_beyond_those_A": 3.47, "Voronoi_volume_A3": 14.0, "from_the_nearest_Rh_site_A": 0.07, "Bader_charge_e": -0.19, "moment_muB": 0.01}, "emptiest_Rh_site_before_it_was_emptied": {"height_A": -0.97, "neighbours_A": {"O": [2.33], "Al": [2.54], "Rh": [2.61, 2.61, 2.62, 2.62, 2.66, 2.67, 2.71, 2.84, 2.84]}, "next_atom_beyond_those_A": 3.47, "Voronoi_volume_A3": 13.5}, "nearest_atom_to_that_site_now_A": 2.38, "Pd_to_that_A": 4.63, "over_the_lowest_form_eV": {"r²SCAN": 0.06}}, {"form": "E", "Pd": {"height_A": -0.96, "neighbours_A": {"O": [2.4], "Al": [2.49], "Rh": [2.64, 2.65, 2.67, 2.69, 2.69, 2.7, 2.7, 2.82, 2.85]}, "next_atom_beyond_those_A": 3.45, "Voronoi_volume_A3": 14.0, "from_the_nearest_Rh_site_A": 0.07, "Bader_charge_e": -0.19, "moment_muB": 0.01}, "emptiest_Rh_site_before_it_was_emptied": {"height_A": -0.97, "neighbours_A": {"O": [2.33], "Al": [2.54], "Rh": [2.61, 2.61, 2.62, 2.62, 2.66, 2.67, 2.71, 2.84, 2.84]}, "next_atom_beyond_those_A": 3.47, "Voronoi_volume_A3": 13.5}, "nearest_atom_to_that_site_now_A": 2.38, "Pd_to_that_A": 4.62, "over_the_lowest_form_eV": {"r²SCAN": 0.06}}, {"form": "F", "Pd": {"height_A": -0.98, "neighbours_A": {"O": [2.42], "Al": [2.52], "Rh": [2.63, 2.64, 2.65, 2.67, 2.7, 2.71, 2.72, 2.8, 2.82]}, "next_atom_beyond_those_A": 3.47, "Voronoi_volume_A3": 14.0, "from_the_nearest_Rh_site_A": 0.04, "Bader_charge_e": -0.17, "moment_muB": 0.0}, "emptiest_Rh_site_before_it_was_emptied": {"height_A": -3.13, "neighbours_A": {"Rh": [2.69, 2.69, 2.69, 2.69, 2.69, 2.69, 2.69, 2.69, 2.69, 2.71, 2.71, 2.71]}, "next_atom_beyond_those_A": 3.71, "Voronoi_volume_A3": 13.8}, "nearest_atom_to_that_site_now_A": 2.62, "Pd_to_that_A": 4.63, "over_the_lowest_form_eV": {"r²SCAN": 0.78}}], "lowest_form_over_the_lowest_state_of_Pd_here_eV": {"r²SCAN": 0.93, "PBEsol": 0.98, "RPBE": 0.78}, "main_hops": [{"hop": 1, "between_forms": ["B", "A"], "atoms_that_move_A": [["Pd", 2.45]], "Pd_at_the_top": {"height_A": -0.82, "neighbours_A": {"Rh": [2.46, 2.48, 2.54], "O": [2.58, 2.63], "Al": [2.59]}, "next_atom_beyond_those_A": 2.96, "Voronoi_volume_A3": 16.8, "Bader_charge_e": -0.01, "moment_muB": 0.01}, "top_over_its_two_ends_eV": {"r²SCAN": [1.18, 1.2]}, "top_over_the_lowest_form_eV": {"r²SCAN": 1.2}}, {"hop": 2, "between_forms": ["one that isn't listed", "D"], "atoms_that_move_A": [["Rh", 2.48]], "Rh_at_the_top": {"height_A": -1.02, "neighbours_A": {"Rh": [2.42, 2.44, 2.44, 2.75, 2.86], "Al": [2.7], "O": [2.73, 2.78]}, "next_atom_beyond_those_A": 3.28, "Voronoi_volume_A3": 16.5, "Bader_charge_e": 0.06, "moment_muB": 0.21}, "top_over_the_lowest_form_eV": {"r²SCAN": 1.6}}, {"hop": 3, "between_forms": ["one that isn't listed", "one that isn't listed"], "atoms_that_move_A": [["Rh", 2.64]], "Rh_at_the_top": {"height_A": -1.86, "neighbours_A": {"Rh": [2.5, 2.5, 2.52, 2.52, 2.73, 2.98, 3.01], "Al": [2.74], "Pd": [2.78]}, "next_atom_beyond_those_A": 3.4, "Voronoi_volume_A3": 16.7, "Bader_charge_e": -0.11, "moment_muB": 0.26}, "top_over_the_lowest_form_eV": {"r²SCAN": 1.61}}, {"hop": 4, "between_forms": ["one that isn't listed", "D"], "atoms_that_move_A": [["Rh", 2.66]], "Rh_at_the_top": {"height_A": -1.93, "neighbours_A": {"Rh": [2.49, 2.5, 2.51, 2.53, 2.75, 2.77, 2.93, 2.95], "Al": [2.79]}, "next_atom_beyond_those_A": 3.45, "Voronoi_volume_A3": 16.6, "Bader_charge_e": -0.08, "moment_muB": 0.04}, "top_over_the_lowest_form_eV": {"r²SCAN": 1.62}}, {"hop": 5, "between_forms": ["F", "E"], "atoms_that_move_A": [["Rh", 2.66]], "Rh_at_the_top": {"height_A": -1.94, "neighbours_A": {"Rh": [2.49, 2.5, 2.51, 2.53, 2.75, 2.77, 2.91, 2.96], "Al": [2.8]}, "next_atom_beyond_those_A": 3.47, "Voronoi_volume_A3": 16.6, "Bader_charge_e": -0.08, "moment_muB": 0.03}, "top_over_its_two_ends_eV": {"r²SCAN": [0.84, 1.56]}, "top_over_the_lowest_form_eV": {"r²SCAN": 1.62}}], "lowest_route_along_[-101]": {"hops_in_a_repeat": 12, "repeat_A": {"[-101]": 4.03, "[1-21]": 2.33}, "highest_hop": 5, "migration_barrier_eV": {"r²SCAN": 1.62, "PBEsol": 1.76, "RPBE": 1.53}}, "lowest_route_along_[1-21]": {"hops_in_a_repeat": 12, "repeat_A": {"[-101]": 4.03, "[1-21]": 2.33}, "highest_hop": 5, "migration_barrier_eV": {"r²SCAN": 1.62, "PBEsol": 1.76, "RPBE": 1.53}}}, {"defect": "Pd as an interstitial, or on a site beside an interstitial Rh atom", "not_calculated": "The learned potential put this defect's forms, and any routes that it found, over 1 eV above another's."}], "result": {"in the perfect crystal": {"carried_in_r²SCAN_by": "Pd in place of Rh, with one Rh vacancy", "activation_energy_eV": {"r²SCAN": 3.57, "PBEsol": 3.94, "RPBE": 3.31}}, "along [-101]": {"carried_in_r²SCAN_by": "Pd in place of Rh, with one Rh vacancy", "activation_energy_eV": {"r²SCAN": 2.55, "PBEsol": 2.74, "RPBE": 2.3}}, "along [1-21]": {"carried_in_r²SCAN_by": "Pd in place of Rh, with one Rh vacancy", "activation_energy_eV": {"r²SCAN": 2.55, "PBEsol": 2.74, "RPBE": 2.3}}, "segregation_energy_eV_negative_if_bound": {"r²SCAN": -0.19, "PBEsol": -0.19, "RPBE": -0.21}, "easiest_top_over_the_lowest_state_in_the_perfect_crystal_eV": {"r²SCAN": 2.36, "PBEsol": 2.55, "RPBE": 2.09}, "easiest_direction_less_the_perfect_crystal_eV": {"r²SCAN": -1.02, "PBEsol": -1.2, "RPBE": -1.01}, "agreement": "The methods agree on the sign. In r²SCAN, PBEsol and RPBE the activation energy is lower along the interface. They span 0.19 eV, or 16% of the largest.", "with_the_segregation_energy_counted": {"about": "That difference plus the segregation energy is the change in the activation energy of the flux of Pd, while it's dilute and in equilibrium with the perfect crystal. A strongly bound one soon fills its sites, and then gains less.", "easiest_direction_less_the_perfect_crystal_eV": {"r²SCAN": -1.21, "PBEsol": -1.39, "RPBE": -1.22}, "agreement": "The methods agree on the sign. In r²SCAN, PBEsol and RPBE that flux has a lower activation energy along the interface. They span 0.18 eV, or 13% of the largest."}, "log10_rates": {"about": "The common logarithm of (kT/h) exp(−E/kT), per second, with that activation energy as E. The prefactor is assumed, and entropies and correlation are left out, so it may be off by a few powers of ten.", "at_100_C": {"easiest direction": {"r²SCAN": -21.5, "PBEsol": -24.1, "RPBE": -18.2, "spread": 5.9}, "perfect crystal": {"r²SCAN": -35.3, "PBEsol": -40.3, "RPBE": -31.8, "spread": 8.5}}, "at_400_C": {"easiest direction": {"r²SCAN": -5.9, "PBEsol": -7.4, "RPBE": -4.1, "spread": 3.3}, "perfect crystal": {"r²SCAN": -13.6, "PBEsol": -16.4, "RPBE": -11.6, "spread": 4.8}}}}, "structures": {"of": "Pd in place of Rh, with one Rh vacancy, at the interface, relaxed in r²SCAN", "cell_A": [[8.0621, 4.6546, 0.0], [-8.0621, 4.6546, 0.0], [0.0, 0.0, 24.9]], "interface_at_z_A": 12.45, "symbols": "O O O Al O O O Al O O O Al O O O Al Rh Rh Rh Rh Rh Rh Rh Rh Rh Rh Rh Rh Al O O O Al Al O O O Al Al O O O Al Al Al O O O Al Al O O O Al Al O O O Al Al Al O O O Al Al O O O Al Al O O O Al Al Al O O O Al Al O O O Al Al O O O Al Al Rh Rh Rh Rh Rh Rh Rh Rh Rh Rh Rh Rh Rh Rh Rh Rh Rh Rh Rh Rh Rh Rh Rh Rh Rh Rh Rh Rh Rh Rh Rh Rh Rh Rh Rh Rh Rh Rh Rh Rh Rh Rh Rh Rh Rh Rh Rh Rh Rh Rh Rh Rh Rh Rh Rh Rh Rh Rh Rh Rh Rh Rh Rh Rh Rh Rh Rh Rh Rh Rh Pd", "lowest_form_A": [[1.31, 0.84, 20.36], [2.65, 3.04, 20.36], [0.08, 3.1, 20.36], [-1.34, 2.33, 20.96], [-2.72, 3.17, 20.36], [-1.38, 5.37, 20.36], [-3.95, 5.43, 20.36], [-5.37, 4.66, 20.96], [5.34, 3.17, 20.36], [6.68, 5.37, 20.36], [4.11, 5.43, 20.36], [2.69, 4.66, 20.96], [1.31, 5.5, 20.36], [2.65, 7.69, 20.36], [0.08, 7.76, 20.36], [-1.34, 6.98, 20.96], [1.34, 3.87, 23.28], [0.01, 1.55, 23.28], [2.69, 1.56, 23.28], [-2.7, 6.2, 23.28], [-4.02, 3.88, 23.28], [-1.34, 3.89, 23.28], [5.37, 6.2, 23.28], [4.04, 3.88, 23.28], [6.72, 3.89, 23.28], [1.34, 8.53, 23.28], [0.01, 6.2, 23.28], [2.69, 6.22, 23.28], [0.0, 0.11, 13.3], [1.44, 3.79, 13.79], [0.04, 1.69, 13.88], [2.56, 1.52, 13.79], [-1.33, 2.33, 14.81], [1.33, 2.32, 15.05], [-1.35, 0.88, 16.01], [-0.09, 3.08, 15.99], [-2.61, 3.06, 15.99], [0.0, 0.0, 16.91], [-1.34, 2.33, 17.4], [0.02, 1.45, 18.19], [2.77, 1.63, 18.18], [1.25, 3.92, 18.18], [1.35, 2.33, 19.24], [0.0, 0.0, 19.49], [-4.01, 2.32, 13.42], [-2.6, 6.13, 13.8], [-4.0, 4.0, 13.79], [-1.47, 3.84, 13.81], [-5.39, 4.66, 14.77], [-2.69, 4.66, 15.05], [-5.37, 3.2, 15.95], [-4.12, 5.4, 15.96], [-6.62, 5.38, 15.99], [-4.03, 2.33, 16.91], [-5.38, 4.66, 17.38], [-4.02, 3.78, 18.18], [-1.26, 3.96, 18.19], [-2.79, 6.25, 18.18], [-2.69, 4.66, 19.24], [-4.03, 2.33, 19.49], [4.02, 2.33, 13.42], [5.46, 6.12, 13.87], [4.08, 4.0, 13.8], [6.64, 3.88, 13.78], [2.69, 4.66, 14.78], [5.39, 4.67, 15.05], [2.69, 3.2, 15.96], [3.94, 5.39, 15.98], [1.42, 5.38, 15.96], [4.03, 2.33, 16.9], [2.69, 4.66, 17.39], [4.05, 3.78, 18.18], [6.8, 3.95, 18.18], [5.27, 6.25, 18.19], [5.38, 4.66, 19.24], [4.03, 2.33, 19.49], [-0.0, 4.64, 13.45], [1.39, 8.48, 13.78], [0.04, 6.32, 13.8], [2.57, 6.18, 13.79], [-1.33, 7.01, 14.76], [1.34, 7.0, 15.03], [-1.33, 5.54, 15.96], [-0.09, 7.72, 15.97], [-2.6, 7.71, 15.96], [0.0, 4.67, 16.91], [-1.34, 6.99, 17.38], [0.02, 6.1, 18.18], [2.77, 6.28, 18.18], [1.24, 8.57, 18.18], [1.34, 6.98, 19.24], [0.0, 4.66, 19.49], [-1.34, 0.78, 0.54], [-2.68, 3.09, 0.54], [-0.01, 3.09, 0.54], [0.0, -0.01, 2.72], [-1.34, 2.32, 2.74], [1.34, 2.32, 2.72], [-2.69, 1.53, 4.93], [0.0, 1.53, 4.93], [2.69, 1.53, 4.93], [-1.34, 0.76, 7.13], [-2.69, 3.08, 7.12], [0.0, 3.08, 7.13], [-0.0, -0.0, 9.35], [-1.31, 2.3, 9.3], [1.32, 2.29, 9.33], [2.55, 1.49, 11.49], [-5.37, 3.11, 0.55], [-6.71, 5.42, 0.54], [-4.04, 5.42, 0.55], [-4.03, 2.32, 2.72], [-5.37, 4.64, 2.74], [-2.69, 4.64, 2.72], [-6.71, 3.86, 4.93], [-4.03, 3.86, 4.94], [-1.34, 3.86, 4.92], [-5.38, 3.08, 7.14], [-6.72, 5.41, 7.13], [-4.03, 5.41, 7.14], [-4.03, 2.31, 9.32], [-5.39, 4.64, 9.33], [-2.69, 4.62, 9.31], [-6.65, 3.81, 11.48], [-4.03, 3.94, 11.49], [-1.38, 3.82, 11.47], [2.69, 3.11, 0.55], [1.35, 5.42, 0.55], [4.02, 5.42, 0.54], [4.03, 2.32, 2.72], [2.69, 4.64, 2.74], [5.37, 4.64, 2.72], [1.34, 3.86, 4.93], [4.03, 3.86, 4.94], [6.72, 3.86, 4.93], [2.69, 3.08, 7.13], [1.35, 5.41, 7.14], [4.03, 5.41, 7.14], [4.02, 2.31, 9.34], [2.69, 4.63, 9.33], [5.39, 4.63, 9.28], [1.38, 3.77, 11.48], [4.03, 3.93, 11.48], [6.66, 3.8, 11.48], [-1.34, 5.44, 0.55], [-2.68, 7.74, 0.55], [-0.01, 7.75, 0.55], [0.0, 4.64, 2.72], [-1.34, 6.97, 2.74], [1.34, 6.97, 2.72], [-2.69, 6.19, 4.93], [0.0, 6.2, 4.94], [2.69, 6.19, 4.93], [-1.34, 5.4, 7.14], [-2.68, 7.73, 7.14], [-0.0, 7.74, 7.13], [0.0, 4.62, 9.34], [-1.34, 6.95, 9.31], [1.34, 6.96, 9.3], [-2.62, 6.12, 11.5], [-0.01, 6.26, 11.5], [2.6, 6.12, 11.51], [-2.54, 1.5, 11.51]], "top_of_the_easiest_route_A": [[1.31, 0.84, 20.36], [2.65, 3.04, 20.36], [0.08, 3.1, 20.36], [-1.34, 2.33, 20.96], [-2.72, 3.17, 20.36], [-1.38, 5.37, 20.36], [-3.95, 5.43, 20.36], [-5.37, 4.66, 20.96], [5.34, 3.17, 20.36], [6.68, 5.37, 20.36], [4.11, 5.43, 20.36], [2.69, 4.66, 20.96], [1.31, 5.5, 20.36], [2.65, 7.69, 20.36], [0.08, 7.76, 20.36], [-1.34, 6.98, 20.96], [1.34, 3.87, 23.28], [0.01, 1.55, 23.28], [2.69, 1.56, 23.28], [-2.7, 6.2, 23.28], [-4.02, 3.88, 23.28], [-1.34, 3.89, 23.28], [5.37, 6.2, 23.28], [4.04, 3.88, 23.28], [6.72, 3.89, 23.28], [1.34, 8.53, 23.28], [0.01, 6.2, 23.28], [2.69, 6.22, 23.28], [-0.02, 0.03, 13.42], [1.43, 3.77, 13.91], [0.02, 1.69, 13.8], [2.55, 1.51, 13.79], [-1.35, 2.35, 14.8], [1.33, 2.35, 15.06], [-1.33, 0.87, 15.98], [-0.1, 3.05, 16.0], [-2.61, 3.07, 15.98], [-0.0, -0.0, 16.91], [-1.34, 2.33, 17.39], [0.02, 1.44, 18.19], [2.77, 1.62, 18.19], [1.24, 3.92, 18.19], [1.34, 2.33, 19.24], [0.0, 0.0, 19.49], [-4.05, 2.31, 13.43], [-2.63, 6.13, 13.8], [-4.01, 3.98, 13.8], [-1.42, 3.88, 13.78], [-5.39, 4.65, 14.78], [-2.68, 4.66, 15.04], [-5.37, 3.2, 15.96], [-4.12, 5.39, 15.96], [-6.64, 5.38, 15.97], [-4.03, 2.33, 16.91], [-5.38, 4.66, 17.39], [-4.01, 3.78, 18.18], [-1.26, 3.95, 18.19], [-2.79, 6.24, 18.18], [-2.69, 4.66, 19.24], [-4.03, 2.33, 19.49], [4.0, 2.35, 13.46], [5.43, 6.13, 13.9], [4.05, 4.02, 13.81], [6.59, 3.85, 13.8], [2.67, 4.65, 14.81], [5.37, 4.67, 15.06], [2.7, 3.2, 16.0], [3.93, 5.39, 15.99], [1.43, 5.39, 16.0], [4.03, 2.33, 16.92], [2.69, 4.66, 17.4], [4.05, 3.77, 18.19], [6.8, 3.95, 18.18], [5.28, 6.25, 18.18], [5.38, 4.66, 19.24], [4.03, 2.33, 19.49], [0.11, 4.58, 13.24], [1.4, 8.44, 13.8], [0.02, 6.26, 13.78], [2.54, 6.16, 13.8], [-1.34, 6.97, 14.77], [1.33, 6.97, 15.04], [-1.34, 5.53, 15.97], [-0.09, 7.71, 15.96], [-2.61, 7.7, 15.97], [-0.0, 4.66, 16.91], [-1.35, 6.98, 17.38], [0.02, 6.1, 18.18], [2.77, 6.28, 18.19], [1.24, 8.57, 18.18], [1.34, 6.98, 19.24], [0.0, 4.66, 19.49], [-1.34, 0.79, 0.54], [-2.68, 3.09, 0.54], [-0.01, 3.1, 0.54], [-0.0, 0.01, 2.72], [-1.34, 2.33, 2.73], [1.35, 2.33, 2.71], [-2.68, 1.56, 4.92], [-0.0, 1.55, 4.92], [2.68, 1.55, 4.92], [-1.33, 0.78, 7.13], [-2.66, 3.12, 7.14], [0.01, 3.12, 7.12], [0.0, -0.01, 9.33], [-1.27, 2.42, 9.31], [1.38, 2.27, 9.23], [0.02, 1.76, 11.45], [2.58, 1.57, 11.48], [-5.37, 3.11, 0.54], [-6.71, 5.42, 0.54], [-4.04, 5.42, 0.54], [-4.04, 2.32, 2.72], [-5.38, 4.65, 2.73], [-2.69, 4.65, 2.71], [-6.72, 3.87, 4.93], [-4.03, 3.88, 4.92], [-1.35, 3.88, 4.92], [-5.38, 3.09, 7.14], [-6.72, 5.41, 7.1], [-4.03, 5.43, 7.12], [-4.03, 2.32, 9.28], [-5.38, 4.63, 9.31], [-2.67, 4.65, 9.31], [-6.7, 3.88, 11.5], [-4.14, 4.0, 11.49], [-1.6, 3.83, 11.58], [2.69, 3.11, 0.54], [1.35, 5.42, 0.54], [4.02, 5.42, 0.54], [4.04, 2.32, 2.72], [2.69, 4.65, 2.73], [5.38, 4.66, 2.71], [1.34, 3.88, 4.93], [4.03, 3.88, 4.91], [6.72, 3.88, 4.92], [2.69, 3.1, 7.1], [1.33, 5.41, 7.13], [4.04, 5.44, 7.09], [4.04, 2.32, 9.33], [2.75, 4.65, 9.24], [5.39, 4.65, 9.26], [0.63, 4.27, 10.51], [3.95, 3.94, 11.47], [6.57, 3.91, 11.48], [-1.34, 5.44, 0.55], [-2.68, 7.75, 0.54], [-0.01, 7.75, 0.54], [0.0, 4.65, 2.72], [-1.34, 6.98, 2.73], [1.34, 6.98, 2.71], [-2.69, 6.2, 4.93], [-0.0, 6.21, 4.93], [2.68, 6.21, 4.92], [-1.32, 5.42, 7.16], [-2.68, 7.75, 7.12], [-0.0, 7.73, 7.15], [-1.34, 6.95, 9.32], [1.3, 6.89, 9.32], [-2.68, 6.19, 11.49], [-0.08, 6.45, 11.57], [2.49, 6.08, 11.46], [-2.75, 1.54, 11.47]]}, "run_times": ["search for forms and paths on the learned potential PET-MAD, 13 runs (107 to 164 atoms): 2 to 2,401 s each on 8 vCPUs (AMD EPYC, Intel Xeon).", "search for forms and paths on the learned potential PET-MAD, 2 runs (163 to 165 atoms): 488 to 7,843 s each on 16 vCPUs (AMD EPYC, Intel Xeon).", "force constants on the learned potential PET-MAD, from which DFT's optimiser starts, 9 runs (163 to 164 atoms): 53 to 192 s each on 8 vCPUs (AMD EPYC, Intel Xeon).", "r²SCAN relaxations of forms, paths and saddles in the DFT code, 11 runs (163 to 164 atoms): 14 to 131 s each on one H100.", "r²SCAN single point, with a search for lower electronic states, in the DFT code, 18 runs (107 to 164 atoms): 40 to 122 s each on one H100.", "PBEsol stresses of the perfect crystal, for its lattice, in the DFT code (1 atoms): 6 s on 16 vCPUs (AMD EPYC).", "PBEsol single point, with a search for lower electronic states, in the DFT code, 9 runs (107 to 164 atoms): 22 to 35 s each on one H100.", "RPBE stresses of the perfect crystal, for its lattice, in the DFT code (1 atoms): 5 s on 16 vCPUs (AMD EPYC).", "RPBE single point, with a search for lower electronic states, in the DFT code, 9 runs (107 to 164 atoms): 24 to 47 s each on one H100.", "r²SCAN single point, with a search for lower electronic states, in the DFT code, 2 runs (108 to 164 atoms): 37 to 96 s each on one H200.", "PBEsol single point, with a search for lower electronic states, in the DFT code (164 atoms): 34 s on one H200.", "RPBE single point, with a search for lower electronic states, in the DFT code (164 atoms): 40 s on one H200.", "r²SCAN relaxations of forms, paths and saddles in the DFT code, 6 runs (107 to 108 atoms): 253 to 843 s each on 8 vCPUs (AMD EPYC, AMD EPYC 9755, Intel Xeon)."]}